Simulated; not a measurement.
{"material": "Fm-3m LaH₂(110) on Fd-3m La₂Zr₂O₇(110)", "family": "metals on semiconductors and insulators", "design": {"substrate": "La2Zr2O7", "film": "LaH2", "fit": 1}, "method": "One abrupt interface between two stoichiometric slabs in vacuum, at 0 K, with the film strained to the substrate. Indices are on the axes of each space group's standard setting. Each crystal was relaxed beforehand in r²SCAN+rVV10 in VASP. The learned potential PET-MAD ranked its faces and endings, and with D3 chose the arrangement, and but for magnetic metals and some other magnets set the film's thinning and inner displacements and each slab's far face, which DFT holds as they are. r²SCAN+rVV10 in our DFT code (PAW, 480 eV, dipole correction) relaxed up to 6 Å on each side of the interface, and the same atoms of each slab alone, for up to three pairs of endings. The values are those of the pair with the highest work of separation less the cost of its two cuts, which is the potential's less what the bare slabs gain in DFT. Band edges are those of the unstrained bulk crystals in HSE06, plus any spin–orbit shift from r²SCAN in VASP, lined up by the atoms' potentials in each slab's middle, and followed to the interface along any field there.", "check_against_measurements": {"summary": "The barriers were compared with published measurements on 249 pairs, whatever face was measured and with a pair's two barriers related by its measured gap, and were 0.45 eV off for electrons and 0.53 for holes (root mean square), with the largest misses on wide gaps. Their differences between two substrates under one metal beat predicting none, though for electrons only narrowly without the gaps of over 5 eV, but those between two metals on one substrate didn't: they were 0.44 eV off against 0.38, though 70% of those measured at 0.2 eV or more had the right sign. The works were compared with those of 62 pairs, mostly from liquid drops on ceramics or glass and then raised by 28% (the median by which the solid metals' calculated surface energies exceed their liquids' measured surface tensions), and were 0.76 J/m² too high on average, most of all on nitrides, SiC and diamond, and their differences were worse than predicting none (1.04 against 0.54 J/m²). The dipole is unchecked. Where two metals' barriers were calculated to differ by 0.65 eV or more, the measured difference was typically a third of that, so a ranking of metals is the calculation's, and may not hold in real contacts. The 25 electron barriers that were calculated at 0.6 eV or less, with 1.5 eV or more for holes, were 0.5 eV too low on average. About a fifth of the library was added after this comparison: most of its magnets, ordered alloys and semimetals, every crystal of over 24 atoms, and those with Pr, Nd or a noble gas. Eleven electron barriers with those metals, seven of them Cr's, were then 0.77 eV off, or 0.43 without Cr on BN, which was 2.2 eV too low. Three more were stopped unfinished.", "properties": {"electron barrier": {"bar": "missed, with an error in a change of substrate of 0.63 eV, against a bar of 0.40 and 1.31 for predicting no change", "least_change_taken_as_resolved": "0.65 eV"}, "hole barrier": {"bar": "missed, with an error in a change of substrate of 0.80 eV, against a bar of 0.40 and 1.71 for predicting no change", "least_change_taken_as_resolved": "0.8 eV"}}, "failed": {"a barrier's change between two metals on one substrate": "an error of 0.44 eV, against a bar of 0.40 and 0.38 for predicting no change", "work of separation": "an error in a change of 1.04 J/m², against a bar of 0.45 and 0.54 for predicting no change"}}, "known_limit": "Against measurements of liquid metals on crystals with a gap, this method's works of separation did worse than predicting no change. They are those of ideal, clean faces, and can be many times the measured ones, above all on diamond, SiC and nitrides. Our DFT code often warns that a k-mesh, which is shifted off Γ, lacks the crystal's symmetry. For 107 bulk crystals with that warning, the HSE06 gaps were within 0.1 eV of VASP's. Its effect on the slabs is untested.", "warnings": ["Nothing tests how far the two crystals would react in time, or whether this interface could be grown. Other faces, endings or oxygen contents can give very different values."], "caution": "Some of these results are doubtful; see the notes after them.", "substrate": {"formula": "La2Zr2O7", "space_group": "Fd-3m", "lattice_lengths_A": [10.784, 10.784, 10.784], "face": "(110)", "cells_in_the_ending": 1, "outer_planes_before_relaxing": "O₂, LaZr at 0.3 Å, O₂ at 0.7 Å, La₂Zr₂O₆ at 2.2 Å (the cut goes through a plane of O₄, and leaves it partly filled, with O₂)", "on_the_relaxed_bare_face": "each element's outermost atom lies at a depth of 0.0 Å for O, 0.2 Å for La and 0.3 Å for Zr", "hse06_gap_eV": 5.55, "r2scan_rvv10_gap_without_spin_orbit_coupling_eV": 4.49, "spin_orbit_coupling_included": true, "bare_ionisation_energy_eV": 6.65, "bare_electron_affinity_eV": 1.1}, "film": {"formula": "LaH2", "space_group": "Fm-3m", "lattice_lengths_A": [5.651, 5.651, 5.651], "face": "(110)", "cells_in_the_ending": 1, "outer_planes_before_relaxing": "LaH₂, LaH₂ at 2.0 Å", "on_the_relaxed_bare_face": "each element's outermost atom lies at a depth of 0.0 Å for H and 0.2 Å for La", "note": "The lattice lengths are the unstrained crystal's, and the bare levels the strained film's.", "bare_work_function_eV": 1.57}, "fit": "4 cells of LaH₂(110) on 1 of La₂Zr₂O₇(110), with [1-10] along [1-10], in 82.2 Å² and 182 atoms; the film is strained by −4.6% and −4.6% in the plane and +2.0% along its normal", "values": {"electron_barrier_eV": 1.07, "hole_barrier_eV": 4.48, "work_of_separation_J_per_m2": 1.4, "shortest_distance_across_A": 2.06, "interface_dipole_eV": -0.6}, "standard_errors": {}, "definitions": {"electron_barrier_eV": "The substrate's conduction edge less the Fermi level.", "hole_barrier_eV": "The Fermi level less the substrate's valence edge.", "work_of_separation_J_per_m2": "The energy to part the interface into two relaxed slabs, with the film still strained.", "shortest_distance_across_A": "The shortest distance between an atom of the substrate and one of the film.", "interface_dipole_eV": "How far joining raises the film's levels against the substrate's, from where a common vacuum level puts them."}, "search": ["the learned potential PET-MAD, with D3's dispersion, relaxed 32 placings, and has a work of separation of 1.54 J/m² for this one", "La₂Zr₂O₇ ends, before relaxing and in one cell of its face, in O₂, LaZr at 0.3 Å, O₂ at 0.7 Å, La₂Zr₂O₆ at 2.2 Å (the cut goes through a plane of O₄, and leaves it partly filled, with O₂)", "LaH₂ ends, before relaxing and in one cell of its face, in LaH₂, LaH₂ at 2.0 Å"], "other_endings": [], "bonding": "shortest distance across 2.06 Å (H–Zr, the film's atom first); contacts within 1.17 times their covalent radii and 0.7 Å of both atoms' shortest: H–Zr 2.4 per nm² at 2.06–2.08 Å, H–La 2.4 per nm² at 2.40–2.45 Å, La–O 4.9 per nm² at 2.40–2.43 Å", "structure": {"cell_A": [[7.625, 0.0, 0.0], [0.0, 10.784, 0.0], [0.0, 0.0, 44.8]], "symbols": "O O La Zr O O La La Zr Zr O O O O O O O O O O La La Zr Zr O O O O La La Zr Zr O O O O O O O O O O La La Zr Zr O O O O La La Zr Zr O O O O O O O O O O La La Zr Zr O O O O La La Zr Zr O O O O O O O O O O La La Zr Zr O O O O La La Zr Zr O O O O O O O O La Zr O O La H H La H H La H H La H H La H H La H H La H H La H H La H H La H H La H H La H H La H H La H H La H H La H H La H H La H H La H H La H H La H H La H H La H H La H H", "substrate_atoms": 110, "positions_from_the_learned_potential_A": [[5.93, 8.13, 6.69], [1.7, 8.14, 6.68], [3.81, 9.62, 6.91], [7.62, 9.26, 7.01], [1.49, 0.01, 7.24], [6.13, 0.01, 7.24], [1.93, 6.74, 8.69], [5.7, 6.74, 8.68], [1.81, 1.2, 8.85], [5.82, 1.2, 8.85], [3.81, 8.34, 8.72], [0.0, 5.55, 8.84], [0.0, 2.13, 8.78], [3.81, 0.68, 8.56], [0.0, 8.57, 8.84], [3.81, 5.23, 8.77], [1.6, 10.75, 10.38], [2.25, 2.71, 10.23], [5.37, 2.71, 10.23], [6.03, 10.75, 10.38], [7.62, 4.05, 10.53], [3.81, 9.31, 10.77], [7.62, 9.36, 10.76], [3.81, 4.12, 10.54], [6.03, 8.11, 11.01], [5.38, 5.39, 11.04], [2.24, 5.39, 11.04], [1.6, 8.11, 11.02], [5.72, 1.35, 12.58], [1.91, 1.35, 12.58], [5.72, 6.74, 12.58], [1.91, 6.74, 12.58], [0.0, 2.7, 12.58], [3.81, 0.0, 12.58], [3.81, 7.63, 12.58], [0.0, 5.85, 12.58], [3.81, 3.16, 12.58], [0.0, 10.32, 12.58], [5.39, 5.39, 14.15], [6.05, 8.09, 14.15], [1.58, 8.09, 14.15], [2.23, 5.39, 14.15], [3.81, 9.44, 14.48], [0.0, 4.04, 14.48], [3.81, 4.04, 14.48], [0.0, 9.44, 14.48], [2.23, 2.7, 14.81], [1.58, 0.0, 14.81], [6.05, 0.0, 14.81], [5.39, 2.7, 14.81], [1.91, 6.74, 16.39], [5.72, 6.74, 16.39], [1.91, 1.35, 16.39], [5.72, 1.35, 16.39], [3.81, 8.09, 16.39], [0.0, 5.39, 16.39], [0.0, 2.23, 16.39], [3.81, 0.46, 16.39], [0.0, 8.55, 16.39], [3.81, 4.93, 16.39], [1.58, 0.0, 17.97], [2.23, 2.7, 17.97], [5.39, 2.7, 17.97], [6.05, 0.0, 17.97], [0.0, 4.04, 18.29], [3.81, 9.44, 18.29], [0.0, 9.44, 18.29], [3.81, 4.04, 18.29], [6.05, 8.09, 18.62], [5.39, 5.39, 18.62], [2.23, 5.39, 18.62], [1.58, 8.09, 18.62], [5.72, 1.35, 20.2], [1.91, 1.35, 20.2], [5.72, 6.74, 20.2], [1.91, 6.74, 20.2], [0.0, 2.7, 20.2], [3.81, 0.0, 20.2], [3.81, 7.63, 20.2], [0.0, 5.85, 20.2], [3.81, 3.16, 20.2], [0.0, 10.32, 20.2], [5.37, 5.33, 21.74], [6.15, 8.01, 21.91], [1.48, 8.02, 21.91], [2.26, 5.33, 21.74], [3.81, 9.37, 22.03], [7.62, 4.01, 22.22], [3.81, 3.99, 22.19], [7.62, 9.47, 22.02], [2.24, 2.61, 22.58], [1.75, 10.71, 22.18], [5.88, 10.71, 22.17], [5.39, 2.62, 22.59], [2.01, 6.6, 23.92], [5.61, 6.59, 23.92], [1.72, 1.05, 23.83], [5.9, 1.05, 23.83], [3.81, 8.16, 24.01], [0.0, 5.54, 23.95], [0.0, 2.15, 23.99], [3.81, 0.44, 23.97], [0.0, 10.22, 24.0], [3.81, 5.09, 23.99], [1.74, 0.39, 25.84], [5.89, 0.39, 25.84], [3.82, 9.68, 25.79], [0.0, 9.67, 26.07], [6.08, 8.3, 25.84], [1.55, 8.29, 25.84], [0.02, 4.37, 37.87], [5.74, 3.02, 38.12], [5.73, 5.72, 38.1], [5.73, 7.06, 36.03], [0.01, 5.66, 36.01], [0.01, 3.08, 36.01], [0.02, 4.37, 33.96], [5.73, 2.95, 33.97], [5.73, 5.78, 33.97], [5.73, 7.05, 31.94], [0.01, 5.65, 31.92], [0.01, 3.09, 31.92], [0.01, 4.36, 29.87], [5.72, 2.97, 29.86], [5.73, 5.76, 29.89], [5.76, 7.12, 27.91], [0.0, 5.7, 27.81], [0.01, 2.98, 27.9], [0.02, 9.76, 37.87], [5.74, 8.41, 38.12], [5.73, 0.33, 38.1], [5.73, 1.67, 36.03], [0.01, 0.27, 36.01], [0.01, 8.47, 36.01], [0.02, 9.76, 33.96], [5.73, 8.35, 33.97], [5.73, 0.39, 33.97], [5.73, 1.69, 31.93], [0.01, 0.3, 31.97], [0.01, 8.45, 31.96], [0.01, 9.77, 29.95], [5.73, 8.35, 29.87], [5.72, 0.41, 29.85], [5.75, 1.61, 27.86], [0.0, 0.09, 27.77], [7.63, 8.59, 27.91], [3.83, 4.37, 37.87], [1.92, 3.02, 38.12], [1.92, 5.72, 38.1], [1.92, 7.06, 36.03], [3.83, 5.66, 36.01], [3.82, 3.08, 36.01], [3.83, 4.37, 33.96], [1.92, 2.95, 33.97], [1.92, 5.78, 33.97], [1.92, 7.05, 31.93], [3.82, 5.64, 31.9], [3.82, 3.1, 31.9], [3.82, 4.37, 29.84], [1.92, 2.97, 29.86], [1.91, 5.76, 29.89], [1.88, 7.12, 27.91], [3.82, 5.77, 27.79], [3.82, 2.97, 27.85], [3.83, 9.76, 37.87], [1.92, 8.41, 38.12], [1.92, 0.33, 38.1], [1.92, 1.67, 36.03], [3.83, 0.27, 36.01], [3.82, 8.47, 36.01], [3.83, 9.76, 33.96], [1.92, 8.35, 33.97], [1.92, 0.39, 33.97], [1.92, 1.68, 31.93], [3.82, 0.29, 31.95], [3.82, 8.45, 31.96], [3.82, 9.76, 29.94], [1.91, 8.35, 29.88], [1.91, 0.41, 29.85], [1.89, 1.61, 27.86], [3.82, 0.24, 27.88], [3.81, 8.47, 27.91]], "relaxed_positions_A": [[5.93, 8.13, 6.69], [1.7, 8.14, 6.68], [3.81, 9.62, 6.91], [7.62, 9.26, 7.01], [1.49, 0.01, 7.24], [6.13, 0.01, 7.24], [1.93, 6.74, 8.69], [5.7, 6.74, 8.68], [1.81, 1.2, 8.85], [5.82, 1.2, 8.85], [3.81, 8.34, 8.72], [0.0, 5.55, 8.84], [0.0, 2.13, 8.78], [3.81, 0.68, 8.56], [0.0, 8.57, 8.84], [3.81, 5.23, 8.77], [1.6, 10.75, 10.38], [2.25, 2.71, 10.23], [5.37, 2.71, 10.23], [6.03, 10.75, 10.38], [7.62, 4.05, 10.53], [3.81, 9.31, 10.77], [7.62, 9.36, 10.76], [3.81, 4.12, 10.54], [6.03, 8.11, 11.01], [5.38, 5.39, 11.04], [2.24, 5.39, 11.04], [1.6, 8.11, 11.02], [5.72, 1.35, 12.58], [1.91, 1.35, 12.58], [5.72, 6.74, 12.58], [1.91, 6.74, 12.58], [0.0, 2.7, 12.58], [3.81, 0.0, 12.58], [3.81, 7.63, 12.58], [0.0, 5.85, 12.58], [3.81, 3.16, 12.58], [0.0, 10.32, 12.58], [5.39, 5.39, 14.15], [6.05, 8.09, 14.15], [1.58, 8.09, 14.15], [2.23, 5.39, 14.15], [3.81, 9.44, 14.48], [0.0, 4.04, 14.48], [3.81, 4.04, 14.48], [0.0, 9.44, 14.48], [2.23, 2.7, 14.81], [1.58, 0.0, 14.81], [6.05, 0.0, 14.81], [5.39, 2.7, 14.81], [1.91, 6.74, 16.39], [5.72, 6.74, 16.39], [1.91, 1.35, 16.39], [5.72, 1.35, 16.39], [3.81, 8.09, 16.39], [0.0, 5.39, 16.39], [0.0, 2.23, 16.39], [3.81, 0.46, 16.39], [0.0, 8.55, 16.39], [3.81, 4.93, 16.39], [1.58, 0.0, 17.97], [2.23, 2.7, 17.97], [5.39, 2.7, 17.97], [6.05, 0.0, 17.97], [0.0, 4.04, 18.29], [3.81, 9.44, 18.29], [0.0, 9.44, 18.29], [3.81, 4.04, 18.29], [6.05, 8.09, 18.62], [5.39, 5.39, 18.62], [2.23, 5.39, 18.62], [1.58, 8.09, 18.62], [5.72, 1.35, 20.2], [1.91, 1.35, 20.2], [5.72, 6.74, 20.2], [1.91, 6.74, 20.2], [0.0, 2.7, 20.2], [3.81, 0.0, 20.2], [3.81, 7.63, 20.2], [0.0, 5.85, 20.2], [3.81, 3.16, 20.2], [0.0, 10.32, 20.2], [5.36, 5.33, 21.72], [6.14, 8.02, 21.9], [1.48, 8.02, 21.9], [2.26, 5.33, 21.72], [3.81, 9.38, 22.06], [7.63, 4.0, 22.24], [3.81, 3.99, 22.21], [7.63, 9.47, 22.04], [2.24, 2.62, 22.57], [1.75, 10.71, 22.16], [5.88, 10.71, 22.16], [5.39, 2.62, 22.57], [2.01, 6.61, 23.95], [5.62, 6.61, 23.95], [1.72, 1.04, 23.83], [5.91, 1.04, 23.83], [3.81, 8.16, 24.0], [0.0, 5.55, 23.92], [0.0, 2.16, 23.95], [3.81, 0.44, 23.97], [0.0, 10.23, 23.98], [3.81, 5.09, 23.99], [1.72, 0.41, 25.83], [5.91, 0.41, 25.83], [3.81, 9.67, 25.85], [0.0, 9.67, 26.11], [6.1, 8.25, 25.83], [1.53, 8.25, 25.83], [0.01, 4.38, 37.94], [5.73, 3.02, 38.18], [5.72, 5.72, 38.17], [5.72, 7.07, 36.09], [0.0, 5.67, 36.07], [0.0, 3.08, 36.07], [0.01, 4.37, 34.02], [5.72, 2.96, 34.03], [5.72, 5.78, 34.03], [5.72, 7.05, 31.99], [0.01, 5.64, 31.99], [0.01, 3.1, 31.99], [0.01, 4.36, 29.93], [5.72, 2.96, 29.91], [5.72, 5.77, 29.93], [5.76, 7.14, 27.96], [0.0, 5.7, 27.9], [0.0, 3.01, 27.92], [0.01, 9.77, 37.94], [5.73, 8.41, 38.18], [5.72, 0.33, 38.17], [5.72, 1.68, 36.09], [0.0, 0.27, 36.07], [0.0, 8.47, 36.07], [0.01, 9.76, 34.02], [5.72, 8.35, 34.03], [5.72, 0.39, 34.03], [5.73, 1.7, 31.98], [0.01, 0.26, 31.99], [0.01, 8.49, 31.98], [0.0, 9.78, 29.93], [5.73, 8.34, 29.94], [5.72, 0.42, 29.91], [5.75, 1.6, 27.9], [0.0, 0.08, 27.8], [7.63, 8.61, 27.9], [3.82, 4.38, 37.94], [1.91, 3.02, 38.18], [1.91, 5.72, 38.17], [1.91, 7.07, 36.09], [3.82, 5.67, 36.07], [3.81, 3.08, 36.07], [3.82, 4.37, 34.02], [1.91, 2.96, 34.03], [1.91, 5.78, 34.03], [1.91, 7.05, 31.99], [3.82, 5.63, 31.98], [3.82, 3.11, 31.98], [3.82, 4.36, 29.91], [1.92, 2.96, 29.91], [1.91, 5.77, 29.93], [1.87, 7.14, 27.96], [3.82, 5.76, 27.89], [3.82, 2.97, 27.9], [3.82, 9.77, 37.94], [1.91, 8.41, 38.18], [1.91, 0.33, 38.17], [1.91, 1.68, 36.09], [3.82, 0.27, 36.07], [3.81, 8.47, 36.07], [3.82, 9.76, 34.02], [1.91, 8.35, 34.03], [1.91, 0.39, 34.03], [1.91, 1.7, 31.98], [3.82, 0.26, 31.99], [3.82, 8.49, 31.99], [3.82, 9.77, 29.94], [1.91, 8.34, 29.94], [1.91, 0.42, 29.92], [1.88, 1.6, 27.9], [3.82, 0.23, 27.89], [3.82, 8.47, 27.92]], "largest_force_eV_per_A": 0.026}, "notes_on_the_results": {"warnings": ["La₂Zr₂O₇'s bare levels, and so the dipole, are those of its partly filled plane, and may be far from a real surface's. So may the line-up, where the crystals hardly bond.", "The joined cell has rearranged, moving an atom of O in La₂Zr₂O₇ by 1.7 Å, and another search could end elsewhere."]}, "run_times": ["structure search with the learned potential PET-MAD and D3 (182 atoms): 483 s on 16 vCPUs (AMD EPYC).", "r²SCAN+rVV10 potentials and edges of a bulk crystal in our DFT code (22 atoms): 9 s on 16 vCPUs (AMD EPYC).", "HSE06 band edges of a bulk crystal in our DFT code (22 atoms): 13 s on 60 vCPUs (AMD EPYC).", "r²SCAN+rVV10 relaxation of a slab in our DFT code, 3 runs (72 to 182 atoms): 90 to 406 s each on 16 vCPUs (Intel Xeon).", "r²SCAN+rVV10 single point of a slab in our DFT code, 3 runs (72 to 182 atoms): 81 to 494 s each on 16 vCPUs (Intel Xeon)."]}